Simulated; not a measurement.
{"property": "nucleation of a metal on a surface: a small cluster, flat against heaped", "metal": "Ni", "atoms": 3, "substrate": "α-cristobalite SiO₂(101) with 4.9 single silanols per nm²", "series": ["Ni clusters on α-cristobalite SiO₂(101) with 4.9 single silanols per nm², by the number of atoms", "Clusters of 3 atoms on α-cristobalite SiO₂(101) with 4.9 single silanols per nm², by the metal", "Clusters of 3 Ni atoms, by the substrate"], "slab": "The slab was cut from the bulk crystal, with two sheets of tetrahedra. Its lowest layers are held at the bulk's places, and their cut bonds are capped with H. Its top was annealed with the learned potential PET-MAD-S 1.6, and r²SCAN+rVV10 then chose among several forms. Its cell has 112 atoms.", "method": "Plane-wave PAW DFT, with a dipole correction, a 2×2 k-mesh and 0.03 eV of Gaussian smearing, from which the energies are extrapolated to none. r²SCAN+rVV10 (cutoff 570 eV) chose the structures. PBEsol (510 eV) and rev-vdW-DF2 (510 eV) relaxed those again wherever they give a value, with no wider search. All are on r²SCAN+rVV10's lattice. In the DFT code each final energy had a search for lower electronic states with collinear spins, which doesn't try every magnetic order. There is no spin–orbit, zero-point or thermal term, and no vibrations were calculated. The free atom is in each method's lowest state, which needn't be the real atom's.", "search": "The learned potentials PET-MAD-S v1.6.0 and PET-OMat-S v1.0.0 (with D3) and a third one relaxed 370 random, grown and altered starts, and any that split or came within 4.3 Å of its periodic image was dropped. r²SCAN+rVV10 at 450 eV on a 1×1 k-mesh shifted off Γ began to relax 21 of their low structures, and went on with 9, of which 5 had the full settings. A potential also chose some of the relaxations' steps, but every structure here ends on DFT's own forces (at most 0.06 eV/Å, or 0.08 in the other relaxed methods).", "definitions": "A cluster is heaped if an atom sits on top of others, or stands over 1.2 Å above one and clearly further from the slab, so an upright one counts. Any other is called flat, and can be tilted, puckered or even three-dimensional. Either may be a saddle. One under which a bond of the slab has parted counts apart, as reacted. Reactions, alloying and defects weren't searched for. But for their difference, the energies are of the lower of flat and heaped, and a positive binding is a gain.", "known_errors": "This method missed our own marks against measurements. In r²SCAN+rVV10, dimers' binding on metals had a median error of 47% (0.09 eV; always guessing the measured median gives 34%), too strong in 6 of 14, with the right sign in 10 of 11 changes over 0.1 eV. Lone atoms' binding, nearly all on metals, had a median error of 26% (0.53 eV; always guessing the measured median gives 15%), too strong in 21 of 26, with the right sign in 48 of 62 changes over 0.1 eV. Whether the flat cluster of six is the lower gave the observed wetting in 50 of 59 pairs, and wrongly said 'wets' in 9 and 'does not wet' in 0, while guessing that metals alone are wetted gets 50. No nitride, silica or passivated face was among these. A search of twice the effort from another seed, on 25 random pairs of this sort, ended over 0.1 eV lower for 8 of 129 structures and as much higher for 1 (by at most 1.2 eV, or 11% of that one's binding against free atoms). It found 6 forms that the first hadn't, and missed 3. With a denser mesh (and a metal one layer thicker) or a wider sheet, the binding per atom of 12 clusters of four against free atoms moved by at most 0.09 eV (2%). Heaped less flat moved by at most 0.11 eV (10% of its mean size), but for one case whose new search missed the lowest heap, by 2.0 eV.", "doubts": ["Some of these results are doubtful; see the notes after them."], "note": "Its flat form's atoms differ in height by 1.1 Å, so that form isn't a level layer.", "energies_eV": {"heaped less flat, for the whole cluster (positive if flat is lower)": {"r²SCAN+rVV10": 0.0, "PBEsol": 0.06, "rev-vdW-DF2": 0.01}, "binding per atom, against lone adatoms": {"r²SCAN+rVV10": 0.97, "PBEsol": 0.69, "rev-vdW-DF2": 0.86}, "binding of the last atom, against a lone adatom": {"r²SCAN+rVV10": 1.58, "PBEsol": 1.56, "rev-vdW-DF2": 1.61}, "energy per atom over the bulk metal": {"r²SCAN+rVV10": 2.7, "PBEsol": 2.75, "rev-vdW-DF2": 2.51}, "binding per atom, against free atoms": {"r²SCAN+rVV10": 2.15, "PBEsol": 2.71, "rev-vdW-DF2": 2.36}}, "agreement_on_the_sign": {"heaped less flat, for the whole cluster (positive if flat is lower)": "too close to tell, as a value is within 0.05 eV of zero", "binding per atom, against lone adatoms": "all 3 methods agree"}, "reacted_over_the_lowest_intact_in_r²SCAN+rVV10_eV": -1.74, "structures_in_r²SCAN+rVV10": {"surface_cell_ang": [[12.86, 0.0], [-2.05, 12.69]], "flat": {"shape": "planar", "raised_atoms": 0, "distances_between_neighbours_ang": [2.15, 2.22, 2.23], "each_atom's_nearest_in_the_slab_ang": ["O 1.92, H 1.99", "H 2.32", "O 1.96"], "heights_over_the_clean_slab's_highest_atom_but_H_ang": [1.07, 2.04, 0.95], "largest_move_of_a_slab_atom_but_H_ang": 0.61, "bader_charge_e": 0.13, "atoms'_Hirshfeld_moments_muB": [0.5, 0.8, 0.7], "moment_of_the_cell_muB": 2.0, "highest_filled_and_lowest_empty_level_on_the_mesh_from_the_vacuum_eV": [-3.4, -2.48], "binding_within_the_cluster_lifted_off_and_frozen_eV": 4.52, "binding_of_that_frozen_cluster_to_the_slab_eV": 1.93, "distance_to_its_periodic_image_ang": 10.7, "atoms_from_its_middle_ang": ["Ni 0.45 1.18 -0.28", "Ni -1.05 -0.15 0.69", "Ni 0.59 -1.03 -0.40"], "nearest_slab_atoms_ang": ["O 1.74 2.33 -1.13", "O 1.95 -1.88 -1.52", "H -1.38 1.37 -1.04", "H 2.54 2.45 -0.62", "H 2.87 -1.69 -1.26", "O -2.05 1.74 -1.72", "Si 1.69 -2.26 -3.11", "Si 1.82 2.78 -2.72", "O 0.14 -2.58 -3.36"]}, "heaped": {"shape": "planar", "raised_atoms": 1, "distances_between_neighbours_ang": [2.14, 2.22, 2.27], "each_atom's_nearest_in_the_slab_ang": ["O 2.00", "H 2.31", "O 1.97"], "heights_over_the_clean_slab's_highest_atom_but_H_ang": [0.41, 2.19, 0.82], "largest_move_of_a_slab_atom_but_H_ang": 0.34, "bader_charge_e": 0.11, "atoms'_Hirshfeld_moments_muB": [0.5, 0.8, 0.8], "moment_of_the_cell_muB": 2.0, "highest_filled_and_lowest_empty_level_on_the_mesh_from_the_vacuum_eV": [-3.5, -2.7], "binding_within_the_cluster_lifted_off_and_frozen_eV": 4.53, "binding_of_that_frozen_cluster_to_the_slab_eV": 1.92, "distance_to_its_periodic_image_ang": 10.7, "atoms_from_its_middle_ang": ["Ni -0.91 -0.60 -0.73", "Ni -0.32 0.58 1.05", "Ni 1.23 0.02 -0.32"], "nearest_slab_atoms_ang": ["O 2.78 -0.52 -1.41", "O -1.43 -1.48 -2.45", "H -0.68 1.92 -0.79", "H 3.68 -0.33 -1.10", "H 1.78 2.60 -0.80", "Si -0.35 -0.79 -3.48", "O -0.21 0.80 -3.33", "H -2.20 -3.38 -0.49", "Si -2.70 -2.54 -2.51", "Si 2.63 -1.09 -2.96", "O -2.96 -3.13 -1.03", "O -0.81 2.64 -1.47", "O 1.09 -1.47 -3.26"]}, "reacted": {"shape": "planar", "distances_between_neighbours_ang": [2.2, 2.24, 2.38], "each_atom's_nearest_in_the_slab_ang": ["H 1.57, O 1.95", "O 2.06", "H 1.60, O 1.83"], "heights_over_the_clean_slab's_highest_atom_but_H_ang": [1.19, -0.08, 1.2], "slab_bonds_parted": {"H–O": 1}, "largest_move_of_a_slab_atom_but_H_ang": 0.32, "bader_charge_e": 1.03, "atoms'_Hirshfeld_moments_muB": [0.7, 0.6, 0.7], "moment_of_the_cell_muB": 2.0, "highest_filled_and_lowest_empty_level_on_the_mesh_from_the_vacuum_eV": [-3.61, -3.22], "distance_to_its_periodic_image_ang": 10.9, "atoms_from_its_middle_ang": ["Ni 0.68 -1.07 0.42", "Ni 0.49 0.94 -0.85", "Ni -1.17 0.13 0.43"], "nearest_slab_atoms_ang": ["H 0.03 -0.09 1.46", "O -2.53 0.64 -0.68", "O 1.60 -2.40 -0.65", "O -0.62 2.23 -2.01", "H 1.25 -3.30 -0.58", "H -1.81 -2.10 -0.75", "O 0.60 -0.98 -2.65", "O 1.84 2.41 -2.69", "Si -1.98 1.26 -2.05", "Si 1.88 -1.83 -2.19", "Si 0.39 3.06 -3.01", "O -1.70 0.16 -3.22"]}}, "lone_adatom": {"binding_against_the_free_atom_eV": {"r²SCAN+rVV10": 1.18, "PBEsol": 2.03, "rev-vdW-DF2": 1.5}, "in_r²SCAN+rVV10": {"each_atom's_nearest_in_the_slab_ang": ["O 1.86, O 1.88"], "heights_over_the_clean_slab's_highest_atom_but_H_ang": [-0.07], "largest_move_of_a_slab_atom_but_H_ang": 0.3, "bader_charge_e": 0.11, "atoms'_Hirshfeld_moments_muB": [0.0], "moment_of_the_cell_muB": 0.0, "highest_filled_and_lowest_empty_level_on_the_mesh_from_the_vacuum_eV": [-3.09, -1.61]}}, "free_atom's_unpaired_electrons": {"r²SCAN+rVV10": 2.0, "PBEsol": 2.0, "rev-vdW-DF2": 2.0, "HSE06+D3(BJ)": 2.0}, "bulk_metal_cohesive_energy_eV": {"r²SCAN+rVV10": 4.85, "PBEsol": 5.46, "rev-vdW-DF2": 4.88}, "clean_slab_in_r²SCAN+rVV10": {"band_edges_from_the_vacuum_on_a_2x2_mesh_through_Gamma_eV": [-8.31, -1.59]}, "other_runs": "Those of the lone adatom, the clean slab and the other references are in this pair's record of two atoms, and each smaller cluster's in its own.", "notes_on_the_results": {"doubts": ["Under the flat cluster of 2, a slab atom over 4.5 Å away moved by 1.3 Å, so its energy may include a change of the surface itself.", "With 2 and 3 Ni a reacted structure lies lower in r²SCAN+rVV10, so the intact ones that the energies use are only metastable.", "The program questioned the state or energy of the free atom in rev-vdW-DF2 (unconfirmed_state)."]}, "run_times": ["relaxations with a learned potential, and not DFT, 4 runs (115 atoms): 1 to 30 s each on one shared H100.", "search for a cluster's structures on the learned potential PET-MAD-S v1.6.0 (115 atoms): 1,036 s on 8 vCPUs (AMD EPYC).", "search for a cluster's structures on the learned potential PET-OMat-S v1.0.0 (115 atoms): 1,332 s on 8 vCPUs (AMD EPYC).", "r²SCAN+rVV10 points of a first look at a cluster, in the DFT code, 10 runs (115 atoms): 114 to 572 s each on 8 vCPUs (AMD EPYC, Intel Xeon).", "r²SCAN+rVV10 points of a first look at a cluster (first steps chosen on PET-MAD-S v1.6.0, corrected to them), in the DFT code, 5 runs (115 atoms): 118 to 281 s each on 8 vCPUs (AMD EPYC, Intel Xeon).", "r²SCAN+rVV10 points of a first look at a cluster (first steps chosen on PET-OMat-S v1.0.0, corrected to them), in the DFT code, 6 runs (115 atoms): 166 to 370 s each on 8 vCPUs (AMD EPYC, Intel Xeon).", "r²SCAN+rVV10 points that relax a cluster, in the DFT code, 9 runs (115 atoms): 126 to 545 s each on 8 vCPUs (AMD EPYC, Intel Xeon).", "r²SCAN+rVV10 points that relax a cluster, with the search for lower states, in the DFT code, 5 runs (115 atoms): 685 to 1,503 s each on 16 vCPUs (AMD EPYC 9755, Intel Xeon).", "PBEsol points that relax a cluster, with the search for lower states, in the DFT code, 2 runs (115 atoms): 452 to 1,369 s each on 16 vCPUs (Intel Xeon).", "rev-vdW-DF2 points that relax a cluster, with the search for lower states, in the DFT code, 2 runs (115 atoms): 294 to 321 s each on 16 vCPUs (AMD EPYC).", "r²SCAN+rVV10 single points of a cluster lifted off its slab, with the search for lower states, in the DFT code, 2 runs (3 atoms): 379 to 413 s each on 8 vCPUs (AMD EPYC)."]}